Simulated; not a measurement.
{"formula": "Y3Rh2Sn4", "space_group": "C2/m", "property": "orbital make-up of the electronic states", "method": {"name": "r²SCAN, with Löwdin's projections of the states", "program": "our DFT code", "known_error": "In our tests on 61 crystals, our DFT code and VASP agreed within 0.05 eV on a centre and 1 point on a share nine times in ten, but another choice of orbitals often changes a share by 10 to 60% of itself, and typically moves a centre by 0.1 eV, or by 0.3 for an early metal's d and 0.7 for a metal's p."}, "notes": ["Our DFT code projects the states on free atoms' orbitals, made orthogonal by Löwdin's method, and our own script averages over energy, so counts and shares are approximate.", "A shell's centre is the mean energy of the middle 80% of its filled states, over all its element's atoms, and its marks are the means around their 10% and 90% points. Its count includes its share of the bonds, so a formally empty shell has one too.", "Energies are from the Fermi level, and states are counted down to −12 eV, or −17 for Y 4d, Sn 5s and Sn 5p. A shell may have gaps between its marks, so its centre is a mean and needn't be a level. Weight in a distant band can pull a mark far out, and the centre too.", "Densities of states are of both spins, and are converged to about 5%, except beside narrow peaks and in dips. Those at the Fermi level are averaged over about 0.1 eV, so beside a steep edge they take in its tail.", "The rest of the states lies in shells that aren't named, such as most elements' outer s, or in no orbital, as between the atoms. Most metals' empty p shells aren't projected on, so their neighbours' counts and shares take in part of that weight.", "The d shell of Y is wide enough to take in part of the neighbours' states, so its weight in the filled states and at the Fermi level can be too high.", "These states are calculated without spin–orbit coupling, which would split Sn 5p."], "values": {"filled_shells": {"Y 4d": {"electrons_per_atom": 2.1, "centre_eV": -2.23, "lower_mark_eV": -6.7, "upper_mark_eV": -0.3}, "Rh 4d": {"electrons_per_atom": 8.4, "centre_eV": -2.51, "lower_mark_eV": -4.0, "upper_mark_eV": -1.0}, "Sn 5s": {"electrons_per_atom": 1.3, "centre_eV": -7.82, "lower_mark_eV": -9.4, "upper_mark_eV": -3.9}, "Sn 5p": {"electrons_per_atom": 2.8, "centre_eV": -2.82, "lower_mark_eV": -5.4, "upper_mark_eV": -0.7}}, "states_at_the_fermi_level_per_eV_per_atom": 0.54, "mean_states_per_eV_per_atom_in_ranges_from_the_fermi_level": {"−1.5 to 0 eV": 0.65, "−0.3 to 0 eV": 0.55, "0 to 0.3 eV": 0.47, "0 to 1.5 eV": 0.46}, "shares_at_the_fermi_level_percent": {"Y 4d": 47, "Rh 4d": 23, "Sn 5p": 23, "Sn 5s": 2, "the rest": 5}, "states_at_the_fermi_level_per_eV_per_atom_of_its_element": {"Y 4d": 0.77, "Rh 4d": 0.57, "Sn 5s": 0.023, "Sn 5p": 0.28}}, "structure": {"cell": {"a": 11.352, "b": 4.528, "c": 8.661, "beta": 108.08}, "sites": [["Y", "2a", 0, 0, 0], ["Y", "4i", 0.3659, 0, 0.3146], ["Rh", "4i", 0.3049, 0, 0.6213], ["Sn", "4i", 0.0833, 0, 0.3906], ["Sn", "4i", 0.2982, 0, 0.9243]], "relaxed_in": "r²SCAN", "starting_structure": "a guess, made by putting other elements into a structure that a learned potential had relaxed, and scaling its cell"}, "ground_state": {"method": "r²SCAN", "program": "our DFT code", "energy_above_hull_meV_per_atom": 37, "magnetic_order": "none"}, "notes_on_the_results": {"notes": ["Within 1.5 eV of the Fermi level the density of states, per eV and atom and averaged over about 0.1 eV, is highest (0.80) at −1.30 eV. Within 1.5 eV of the Fermi level it is lowest (0.35) at +1.05 eV."]}, "run_times": {"this_property": ["Our DFT code, r²SCAN single point with density of states (9 atoms, 405 k-points, 2,048-point k-mesh for the density of states): 85 s on 16 vCPUs (Intel Xeon)."]}}